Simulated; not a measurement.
{"formula": "Y5AlSn2", "space_group": "I4/mcm", "property": "magnetic ground state among collinear orders", "method": {"name": "r²SCAN", "program": "dft", "known_error": "On metals with no moment on V to Ni or in an f shell in our tests, it told rightly whether a magnet has a net moment or is an antiferromagnet in 4 of 7, gave moments to 7 of 18 that have no magnetic order, and made weak magnets' moments several times too large. Its competing phases and elements may have used any of our builds. Put on one zero, their energies agreed within 0.13 meV per atom in nine of ten, but about one magnetic run in fifty ended in another state."}, "notes": ["The moments are spins alone, and a site's is that within a sphere whose radius is about 0.4 of its atom's shortest bond.", "The values leave out spin–orbit coupling."], "caution": "Some of these results are doubtful; see the notes after them.", "structure": {"cell": {"a": 8.053, "c": 14.057}, "sites": [["Y", "4c", 0, 0, 0], ["Y", "16l", 0.1631, 0.6631, 0.1488], ["Al", "4a", 0, 0, 0.25], ["Sn", "8h", 0.3616, 0.8616, 0]], "relaxed_in": "r²SCAN", "starting_structure": "a guess, made by putting other elements into a known structure and scaling its cell"}, "values": {"magnetic_order": "ferromagnetic", "kind_of_order_is_decided_in_this_method": false, "net_moment_μB_per_formula_unit": 0.19, "magnetisation_T": 0.01, "site_moments_μB": {"Al": 0.05}, "spin_polarisation_at_fermi_level_percent": -46, "list_of_orders": [{"order": "parallel spins", "energy_meV_per_magnetic_atom": 0}, {"order": "no moments", "energy_meV_per_magnetic_atom": 6.0}]}, "ground_state": {"method": "r²SCAN", "program": "dft", "energy_above_hull_meV_per_atom": 97}, "notes_on_the_results": {"notes": ["By their coarse meshes of k-points, the list's energies can be several meV off.", "The polarisation is averaged over about 0.1 eV, and is negative since it favours the minority spin.", "The magnetic order is undecided, since a rougher run with opposed spins, which are slight within the atomic spheres, ended near or below parallel spins and wasn't followed up. The values are for the lowest of the other states. DFT often gives a metal weak moments that the real one lacks, so this one's may not be real.", "No state is clearly lower than this one, of those found from seven collinear starts. The list's distances and energies, per Al, are from rougher runs with fewer k-points, on the structure relaxed from parallel spins. With the full k-points, and relaxed only where that promised a gain, the best other state lies 8.2 meV per Al higher. Most of the moment lies outside the spheres of the atoms that count as magnetic, so these energies aren't couplings between those atoms' spins. One rougher run, whose opposed spins are slight within the atomic spheres, ended 1.5 meV per Al below parallel spins, and isn't counted among the other states. So parallel spins may lead by less or not at all."]}}